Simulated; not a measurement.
{"formula": "SnIrS", "space_group": "P2_1/c", "property": "quasiparticle band gap", "method": {"name": "G₀W₀ from r²SCAN with the DFT code's correction for the incomplete basis, without phonons or spin–orbit coupling, but for the values that name the coupling", "program": "The DFT code, with the basis correction from", "known_error": "In our tests on 13 compounds of Ru, Pd, Os, Ir or Pt, G₀W₀ from r²SCAN with the basis correction and the self-energy's diagonal alone missed 8 measured band gaps by 0.1 eV on average (by 13% in the median) and by 0.3 at worst, and was too wide in 5 and too narrow in 3. It lay from 0.12 eV below to 0.54 eV above the 5 measured optical gaps, which excitons can lower, and differed from them by 10% in the median. Spin–orbit coupling was included in those tests."}, "notes": ["For the gap with spin–orbit coupling, each band edge is moved as the coupling moves it in r²SCAN.", "Coordinates of k are in the reciprocal axes of the conventional cell."], "caution": "The crystal's structure or ground state is in some doubt; see the notes after the results.", "values": {"band_gap_eV": 0.59, "gap_type": "indirect", "valence_top_at": "zone-boundary point k = (0.5, 0, 0)", "conduction_bottom_at": "zone-boundary point k = (0, 0.5, 0.5)", "least_direct_gap_eV": 1.16, "least_direct_gap_at": "zone-boundary point k = (0, 0.5, 0.5)", "numerical_error_eV": 0.25, "quasiparticle_weight_at_valence_top": 0.76, "quasiparticle_weight_at_conduction_bottom": 0.76, "gap_between_the_same_states_in_r²SCAN_eV": 0.36, "gap_between_the_same_states_with_bare_exchange_eV": 4.9, "band_gap_with_spin_orbit_eV": 0.54, "least_direct_gap_with_spin_orbit_eV": 1.02}, "structure": {"cell": {"a": 6.211, "b": 6.248, "c": 6.449, "beta": 114.25}, "sites": [["Sn", "4e", 0.1676, 0.1368, 0.3192], ["Ir", "4e", 0.2527, 0.5135, 0.2148], ["S", "4e", 0.3457, 0.6226, 0.6179]], "relaxed_in": "r²SCAN", "starting_structure": "a guess, made by putting other elements into a known structure and scaling its cell"}, "ground_state": {"method": "r²SCAN", "program": "dft", "energy_above_hull_meV_per_atom": 110, "band_gap_eV": 0.35, "band_gap_with_spin_orbit_eV": 0.31, "magnetic_order": "none"}, "notes_on_the_results": {"notes": ["On 32 k-points, with the screening and the empty bands cut off at 100 eV, G₀W₀'s gap is an unconverged 0.63 eV between the final edge states. Extrapolating the mesh, from 16 and 32 points, changes that by 0.00 eV. The DFT code's own correction for the incomplete basis, taken from two further runs on that finer mesh, one without it and one with it and with the program's own choice of bands and screening cutoff, changes it by −0.04 eV. The numerical error is about ±0.25 eV, mostly from the basis. The basis's share of that error isn't measured for this crystal, but is taken as 40% of the correction, and at least 0.25 eV.", "The compact d levels of Ir converge very slowly with the basis in GW, so where they form a band edge, the gap rests on the DFT code's correction for that basis, and may be off by a few tenths of an eV. Its accuracy isn't established for Ir, where the error may be larger.", "As is usual, this G₀W₀ takes only the self-energy's diagonal, and linearises the quasiparticle equation. The weights Z are from the runs without the basis correction.", "The DFT code gives the quasiparticle levels and their correction for the basis, and our own scripts extrapolate them in k-points and interpolate them onto a denser mesh of k-points.", "The remaining notes are on the crystal's structure and ground state.", "The crystal lies 110 meV per atom above another structure of this formula, one from our own calculations in space group P2_1/c too but with its atoms arranged differently."]}, "run_times": {"this_property": ["G₀W₀@r²SCAN quasiparticle energies with their ground state (12 atoms, 16 k-points, 592 bands, 100 eV screening cutoff): 60 s on 4 vCPUs (Intel Xeon).", "G₀W₀@r²SCAN quasiparticle energies with their ground state (12 atoms, 32 k-points, 592 bands, 100 eV screening cutoff): 19 s on 16 vCPUs (Intel Xeon).", "r²SCAN single point with band energies, 2 runs (12 atoms, 5×5×5 k-mesh): 14 s (bands at 1 k-point) and 15 s (bands at 8 k-points) on 4 vCPUs (Intel Xeon).", "G₀W₀@r²SCAN quasiparticle energies without the basis correction, with their ground state (12 atoms, 32 k-points, 592 bands, 100 eV screening cutoff): 2.2 min on 4 vCPUs (Intel Xeon).", "G₀W₀@r²SCAN quasiparticle energies with the basis correction, with their ground state (12 atoms, 32 k-points, 385 bands, 101 eV screening cutoff): 2.3 min on 4 vCPUs (Intel Xeon).", "r²SCAN+SOC single point with band energies (12 atoms, 72 k-points, with a search for the band edges over many further k-points): 26 s on 16 vCPUs (Intel Xeon).", "Together these used 36 vCPU-minutes."]}}